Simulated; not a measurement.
{"series": "Paramagnetic pairs with Si on a site of Al in θ-Al₂O₃, at the charge 0", "what_changes": "its partner (a small v is a vacancy)", "about": "These values are gathered from the members' own records, and the series may have further members that aren't given here. A pair of members is compared in the methods that have both. The methods disagree on it if two put it in opposite orders, each by more than any stated margin, and it's otherwise too close to tell if one is within that margin. Signs are counted likewise. A percentage is null where the mean size is within the margin. Agreement between methods doesn't show that they're right.", "quantities": [{"quantity": "the principal hyperfine coupling of ²⁷Al, for the shell and along the axis where it's largest in HSE06, in MHz", "methods_and_checks": ["These are calculated by DFT in VASP, in HSE06, a dielectric-dependent PBE0, r²SCAN and PBEsol, all at HSE06's static structure, with no spin–orbit coupling. Even in the hybrids, a small isotropic part can be off by tens of per cent or more for that reason, as each record's tests on radicals show. Each cell has one k-point. For the same spin density a coupling goes as 1/S. Against measured couplings, HSE06's median error in size was 7% for nuclei other than transition-metal guests' own, which passed our check, and 39% for those, which missed it: d³ and d⁵ ions were too small, and the d⁷ and d⁸ ions of Co, Ni and Cu too large."], "members": [{"member": "Ga_Al, S = 1/2", "note": "on site 1 of Al's 2 kinds (4 O at a mean 1.77 Å in the crystal) and site 1 of Al's 2 kinds (4 O at a mean 1.77 Å in the crystal); never the lowest charge", "HSE06": 78.3, "DD-PBE0": 74.9, "r²SCAN": 80.0, "PBEsol": 87.8}, {"member": "v_O, S = 1/2", "note": "on site 1 of Al's 2 kinds (4 O at a mean 1.77 Å in the crystal) and site 3 of O's 3 kinds (3 Al at a mean 1.79 Å in the crystal)", "HSE06": 585.0, "DD-PBE0": 586.0, "r²SCAN": 589.0, "PBEsol": 573.0}], "agreement": {"margin": 1.0, "all methods": {"on_each_member's_sign": {"agree": 2, "disagree": 0}, "on_each_pair's_order": {"agree": 1, "disagree": 0}}, "DD-PBE0 against HSE06": {"on_each_member's_sign": {"agree": 2, "disagree": 0}, "on_each_pair's_order": {"agree": 1, "disagree": 0}, "mean_difference": -1.2, "mean_absolute_difference_as_percent_of_the_mean_size": 0.7, "mean_absolute_difference_in_changes_between_members_as_percent_of_their_mean_size": 0.9}, "r²SCAN against HSE06": {"on_each_member's_sign": {"agree": 2, "disagree": 0}, "on_each_pair's_order": {"agree": 1, "disagree": 0}, "mean_difference": 2.85, "mean_absolute_difference_as_percent_of_the_mean_size": 0.9, "mean_absolute_difference_in_changes_between_members_as_percent_of_their_mean_size": 0.5}, "PBEsol against HSE06": {"on_each_member's_sign": {"agree": 2, "disagree": 0}, "on_each_pair's_order": {"agree": 1, "disagree": 0}, "mean_difference": -1.25, "mean_absolute_difference_as_percent_of_the_mean_size": 3.2, "mean_absolute_difference_in_changes_between_members_as_percent_of_their_mean_size": 4.2}}}, {"quantity": "the principal hyperfine coupling of ¹⁷O, for the shell and along the axis where it's largest in HSE06, in MHz", "methods_and_checks": ["These are calculated by DFT in VASP, in HSE06, a dielectric-dependent PBE0, r²SCAN and PBEsol, all at HSE06's static structure, with no spin–orbit coupling. Even in the hybrids, a small isotropic part can be off by tens of per cent or more for that reason, as each record's tests on radicals show. Each cell has one k-point. For the same spin density a coupling goes as 1/S. Against measured couplings, HSE06's median error in size was 7% for nuclei other than transition-metal guests' own, which passed our check, and 39% for those, which missed it: d³ and d⁵ ions were too small, and the d⁷ and d⁸ ions of Co, Ni and Cu too large."], "members": [{"member": "Ga_Al, S = 1/2", "note": "on site 1 of Al's 2 kinds (4 O at a mean 1.77 Å in the crystal) and site 1 of Al's 2 kinds (4 O at a mean 1.77 Å in the crystal); never the lowest charge", "HSE06": -252.0, "DD-PBE0": -256.0, "r²SCAN": -253.0, "PBEsol": -234.0}, {"member": "v_O, S = 1/2", "note": "on site 1 of Al's 2 kinds (4 O at a mean 1.77 Å in the crystal) and site 3 of O's 3 kinds (3 Al at a mean 1.79 Å in the crystal)", "HSE06": -62.2, "DD-PBE0": -62.3, "r²SCAN": -64.4, "PBEsol": -64.1}], "agreement": {"margin": 1.0, "all methods": {"on_each_member's_sign": {"agree": 2, "disagree": 0}, "on_each_pair's_order": {"agree": 1, "disagree": 0}}, "DD-PBE0 against HSE06": {"on_each_member's_sign": {"agree": 2, "disagree": 0}, "on_each_pair's_order": {"agree": 1, "disagree": 0}, "mean_difference": -2.05, "mean_absolute_difference_as_percent_of_the_mean_size": 1.3, "mean_absolute_difference_in_changes_between_members_as_percent_of_their_mean_size": 2.1}, "r²SCAN against HSE06": {"on_each_member's_sign": {"agree": 2, "disagree": 0}, "on_each_pair's_order": {"agree": 1, "disagree": 0}, "mean_difference": -1.6, "mean_absolute_difference_as_percent_of_the_mean_size": 1.0, "mean_absolute_difference_in_changes_between_members_as_percent_of_their_mean_size": 0.6}, "PBEsol against HSE06": {"on_each_member's_sign": {"agree": 2, "disagree": 0}, "on_each_pair's_order": {"agree": 1, "disagree": 0}, "mean_difference": 8.05, "mean_absolute_difference_as_percent_of_the_mean_size": 6.3, "mean_absolute_difference_in_changes_between_members_as_percent_of_their_mean_size": 10.5}}}]}